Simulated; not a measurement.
{"formula": "Ti2SbSe2", "space_group": "R-3m", "property": "plasma frequency and Fermi velocity", "method": {"name": "r²SCAN+rVV10", "program": "The DFT code and BoltzTraP2 26.3.1", "known_error": "In our tests on 28 metals, its plasma frequencies missed the measured ones by 13% in the median and were mostly too high, most of all in the magnets Fe and FeSn, at 1.7 and 2.6 times the measured."}, "notes": ["BoltzTraP2 interpolated the bands from 14204 irreducible k-points. The sums over the Fermi surface are at 300 K, without spin–orbit coupling. The plasma frequency is Drude's, unscreened. All electrons are taken to have one mean free path λ, which isn't calculated. Correlations that make electrons heavier are left out.", "These are the figures of the magnetic order that is given, and can change much with that order.", "The remaining notes are on the crystal's structure and ground state.", "r²SCAN+rVV10 can give a metal moments that are too large, or that the real one lacks, and can choose the wrong order."], "caution": "Some of these results are doubtful; see the notes after them.", "values": {"plasma_frequency_eV": 2.1, "rms_fermi_velocity_1e5_m_per_s": 2.14, "resistivity_times_mean_free_path_1e-16_ohm_m2": 28.6, "lowest_plasma_frequency_eV": 0.14, "highest_plasma_frequency_eV": 2.57, "resistivity_times_mean_free_path_along_best_axis_1e-16_ohm_m2": 19.1, "resistivity_times_mean_free_path_along_worst_axis_1e-16_ohm_m2": null}, "structure": {"cell": {"a": 3.658, "c": 28.868}, "sites": [["Ti", "6c", 0, 0, 0.3996], ["Sb", "3a", 0, 0, 0], ["Se", "6c", 0, 0, 0.2195]], "relaxed_in": "r²SCAN+rVV10", "starting_structure": "a guess, made by putting other elements into a structure that a learned potential had relaxed, and scaling its cell"}, "ground_state": {"method": "r²SCAN+rVV10", "program": "dft", "energy_above_hull_meV_per_atom": 153, "magnetic_order": "antiferromagnetic", "kind_of_order_is_decided_in_this_method": false}, "notes_on_the_results": {"notes": ["The plasma frequency is 2.57 eV in the ab plane and 0.14 along c, with a root mean square of 2.10. On their own k-mesh, these sums have 0.83 states per eV and atom at the Fermi level.", "The resistivity times λ is 19.1 × 10⁻¹⁶ Ω m² in the ab plane and 3900 along c, with a harmonic mean of 28.6. A product of over 999 isn't given as a value, since it is only rough, and the k-mesh's noise can make it far too low.", "A plasma frequency under 0.2 eV may be mostly the k-mesh's noise.", "The remaining notes are on the crystal's structure and ground state.", "The crystal's relaxation moved far from the starting structure.", "The magnetic order is undecided, since the lowest states are too close to rank with confidence."]}, "run_times": {"this_property": ["r²SCAN+rVV10 single point with band energies, 38 runs (10 atoms, 392 k-points, spin-polarised): from 16 s (bands at 42 k-points) to 2.1 min (bands at 835 k-points) on 16 vCPUs, summing to 31 min.", "BoltzTraP2, band interpolation and Boltzmann transport, 5 runs (10 atoms, 16 bands): from 5 s (42 irreducible k-points) to 27 s (1,935 irreducible k-points) on 4 vCPUs, summing to 55 s.", "BoltzTraP2, band interpolation and Boltzmann transport, 2 runs (10 atoms, 16 bands): 2.5 min (6,360 irreducible k-points) and 16 min (14,204 irreducible k-points) on 32 vCPUs (Intel Xeon).", "Together these used 18 vCPU-hours."]}}